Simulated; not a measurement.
{"series": "Pairs of a vacancy of Al with a defect on a site of O in θ-Al2O3, at the charge -2", "what_changes": "the partner", "about": "These values are gathered from the members' own records, and the series may have further members that aren't given here. A pair of members is compared in the methods that have both. The methods disagree on it if two put it in opposite orders, each by more than any stated margin, and it's otherwise too close to tell if one is within that margin. Signs are counted likewise. A percentage is null where the mean size is within the margin. Agreement between methods doesn't show that they're right.", "quantities": [{"quantity": "the relaxation volume with the Fermi level tied to the valence band's edge, in Å³", "methods_and_checks": ["Plane-wave PAW DFT, from supercells' stresses, with each method on its own lattice. Against measurements, and as a share of their mean size, HSE06 missed the volumes of 12 dopants in Si, Ge, GaAs and diamond by 20% on average, the pressure shifts of 16 levels in Si, Ge, GaAs and InP by 19%, and the traceless dipoles of 6 defects in Si and diamond by 26%, with every clear sign right. Most of those levels' shifts are largely the band's own. No other host was checked, and so no oxide or nitride."], "members": [{"member": "F on a site of O", "HSE06": -2.1, "DD-r²SCAN": -2.6, "r²SCAN": -2.5}, {"member": "N on a site of O", "HSE06": 0.0, "DD-r²SCAN": -0.6, "r²SCAN": -0.4}], "agreement": {"margin": 0.7, "all methods": {"on_each_member's_sign": {"agree": 1, "disagree": 0, "too_close_to_tell": 1}, "on_each_pair's_order": {"agree": 1, "disagree": 0}}, "DD-r²SCAN against HSE06": {"on_each_member's_sign": {"agree": 1, "disagree": 0, "too_close_to_tell": 1}, "on_each_pair's_order": {"agree": 1, "disagree": 0}, "mean_difference": -0.55, "mean_absolute_difference_as_percent_of_the_mean_size": 52.4, "mean_absolute_difference_in_changes_between_members_as_percent_of_their_mean_size": 4.8}, "r²SCAN against HSE06": {"on_each_member's_sign": {"agree": 1, "disagree": 0, "too_close_to_tell": 1}, "on_each_pair's_order": {"agree": 1, "disagree": 0}, "mean_difference": -0.4, "mean_absolute_difference_as_percent_of_the_mean_size": 38.1, "mean_absolute_difference_in_changes_between_members_as_percent_of_their_mean_size": 0.0}}}]}